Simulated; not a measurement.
{"title": "Ordered monolayers of R–SiMe₂(NMe₂) (R = butyl) on α-cristobalite SiO₂(101) with 4.9 single silanols per nm²", "method": "Plane-wave PAW DFT in VASP 6.6.1, at 0 K with no vibrations. rev-vdW-DF2 relaxed the structures, and r²SCAN+rVV10, optB88-vdW and BEEF-vdW are single points on those. The three vdW-DFs use VASP's recommended PAW datasets at 500 eV, and r²SCAN+rVV10 harder ones at 600 eV. The single points have real-space projectors, a dipole correction and on a metal a finer mesh of k-points than the relaxations. Smearing is Gaussian, of 0.15 eV on a metal and otherwise 0.03, and energies are extrapolated to none. At each density, rigid molecules with extended chains were packed from random starts, the learned potential PET-MAD-S with D3 relaxed and varied the best of those, and DFT relaxed the lowest few. The free molecule is the lowest of up to four conformers, with its chain extended.", "known_errors": "This kind of calculation missed our marks against measured monolayers, each of which was compared at its measured density, or else at the one with the lowest energy per molecule. For 33 layers the change of work function was off by 0.5 to 0.6 eV (69 to 87%, by the functional), mostly too negative, which is about as poor as guessing one value. Only 8 of those were measured from a clean face, and there rev-vdW-DF2 was off by 0.4 eV (56%). The tilts of 22 were off by 23° (109%), mostly too large. The thicknesses of 13 were off by 18%, and the densities of 18 by 19%, both mostly too small. The energies are unchecked. A second, harder search of 55 random layers found a packing over 0.1 eV lower for 3 of them, by up to 0.3 eV (16%). It moved their changes of work function, which depend strongly on the packing, by about 0.14 eV (12%) on average, and by up to 1.6 eV. Finer k-points moved 16 layers' energies by at most 0.02 eV (0.3% on average). The layer is a perfect crystal with at most three molecules in its cell, on a flat face. So small a cell can space the heads unevenly, which overstates a layer's crowding. A real layer has disordered chains, domains and pinholes, and may rebuild the face, as thiolates do on Cu, Ag and Au by binding adatoms. The search started from the stated form of the head, with acidic protons free to move, so another form may be lower. No barrier to forming the layer, or to its falling apart, was calculated. The energies leave out the entropy that a gas loses on binding, and any solvent, so they don't by themselves say which density forms. ", "face": {"name": "α-cristobalite SiO₂(101) with 4.9 single silanols per nm²", "made": "The slab was cut from the bulk crystal, with two sheets of tetrahedra. Its lowest layers are held at the bulk's places, and their cut bonds are capped with H. Its top was annealed with the learned potential PET-MAD-S 1.6, and r²SCAN+rVV10 then chose among several forms. It keeps the lattice constants of r²SCAN+rVV10, and was relaxed again in each layer's own cell."}, "molecule": {"formula": "C₈H₂₁NSi", "smiles": "CN(C)[Si](C)(C)CCCC", "R": "butyl"}, "equation": "O–H* + R–SiMe₂(NMe₂) → O–SiMe₂R* + HNMe₂", "notation": "* marks what is on the face, and a negative energy is downhill from the clean face and the gas. A tilt is from the face's normal, and the thickness runs from the clean face's highest atom to each molecule's highest, both other than H, and is averaged over the cell's molecules. The change of work function is that of the vacuum level over the face, against that under the slab. It leaves out band bending.", "layers": [{"molecules_per_nm²": 2.45, "area_per_molecule_Å²": 40.8, "molecules_in_the_cell": 2, "k_points": "2×2", "energy_of_the_equation_per_molecule_eV": {"rev-vdW-DF2": -1.04, "r²SCAN+rVV10": -1.11, "optB88-vdW": -1.3, "BEEF-vdW": -1.07}, "energy_per_area_in_rev-vdW-DF2_eV_per_nm²": -2.5, "change_of_work_function_eV": {"rev-vdW-DF2": -0.75, "r²SCAN+rVV10": -0.74, "optB88-vdW": -0.75, "BEEF-vdW": -0.74}, "tilt_of_each_tail_degrees": [29, 53], "thickness_Å": 4.7, "gauche_bonds_within_the_cell's_tails": 0, "each_molecule's_bonds_to_the_face_Å": ["Si–O 1.70", "Si–O 1.69"], "packings_relaxed_with_the_potential": 80, "DFT's_other_packings_above_it_eV_per_molecule": [0.03, 0.04]}], "structure_of_one_layer": {"molecules_per_nm²": 2.45, "cell_Å": [[7.455, -6.346, 0.0], [5.402, 6.346, 0.0], [0.0, 0.0, 36.0]], "atoms_Å": ["O 9.59 -2.07 2.33 held", "Si 10.32 -0.63 2.35 held", "H 10.81 -0.36 1.00 held", "O 9.27 0.52 2.77 held", "Si 5.98 -2.88 2.84 held", "H 5.46 -2.99 1.47 held", "O 7.45 -3.53 2.90 held", "O 6.11 -1.33 3.29 held", "Si 8.96 -3.16 3.35 held", "O 11.53 -0.60 3.41 held", "Si 9.11 1.71 3.87", "O 5.01 -3.67 3.90", "O 8.93 -2.50 4.85", "O 8.94 1.09 5.37", "O 7.78 -4.28 6.40", "Si 8.45 -2.79 6.38", "O 7.37 -1.70 6.92", "Si 9.59 1.23 6.86", "O 11.07 0.56 6.96", "O 4.36 -3.55 7.30", "Si 7.19 -5.41 7.40", "O 9.73 -2.70 7.38", "Si 7.23 -0.41 7.92", "O 8.61 0.46 7.90", "O 7.33 -4.88 8.93", "O 6.90 -0.81 9.46", "O 5.86 1.10 2.33 held", "Si 6.59 2.54 2.35 held", "H 7.08 2.81 1.00 held", "O 5.54 3.69 2.77 held", "Si 2.25 0.29 2.84 held", "H 1.73 0.18 1.47 held", "O 3.73 -0.36 2.90 held", "O 2.38 1.84 3.29 held", "Si 5.23 0.02 3.35 held", "O 7.81 2.58 3.41 held", "Si 5.38 4.88 3.87", "O 1.29 -0.50 3.90", "O 5.27 0.68 4.83", "O 5.18 4.24 5.35", "O 4.07 -1.12 6.33", "Si 4.74 0.37 6.33", "O 3.63 1.48 6.75", "Si 5.86 4.36 6.83", "O 7.34 3.71 6.86", "O 0.62 -0.43 7.26", "Si 3.43 -2.21 7.35", "O 5.98 0.49 7.37", "Si 3.52 2.70 7.84", "O 4.90 3.56 7.88", "O 3.33 -1.63 8.88", "H 4.15 -1.49 9.39", "O 3.27 2.15 9.36", "H 2.37 1.81 9.54", "Si 6.65 0.14 10.85", "C 7.95 -0.34 12.11", "C 4.94 -0.30 11.49", "C 6.79 1.97 10.41", "C 7.25 2.89 11.56", "C 6.23 3.08 12.68", "C 6.79 3.93 13.82", "H 7.91 -1.42 12.33", "H 8.96 -0.09 11.75", "H 7.78 0.20 13.05", "H 4.78 -1.39 11.58", "H 4.15 0.12 10.84", "H 4.79 0.13 12.49", "H 7.52 2.05 9.58", "H 5.83 2.32 10.01", "H 7.49 3.89 11.14", "H 8.19 2.52 11.99", "H 5.32 3.54 12.27", "H 5.92 2.10 13.09", "H 7.16 4.90 13.44", "H 7.64 3.42 14.31", "H 6.03 4.14 14.60", "Si 6.75 -5.39 10.44", "C 5.97 -7.08 10.29", "C 5.53 -4.07 10.95", "C 8.21 -5.45 11.62", "C 8.64 -4.11 12.22", "C 9.88 -4.21 13.12", "C 10.17 -2.93 13.90", "H 5.13 -7.10 9.58", "H 6.71 -7.83 9.97", "H 5.59 -7.40 11.28", "H 4.64 -4.08 10.29", "H 6.01 -3.09 10.85", "H 5.19 -4.19 11.99", "H 7.93 -6.15 12.44", "H 9.06 -5.95 11.10", "H 7.80 -3.70 12.81", "H 8.84 -3.37 11.42", "H 9.74 -5.05 13.83", "H 10.75 -4.48 12.50", "H 9.33 -2.67 14.56", "H 10.34 -2.08 13.23", "H 11.07 -3.04 14.53"]}, "run_times": ["rev-vdW-DF2 relaxation of a molecule in VASP, with the learned potential PET-MAD-S choosing the steps, 4 runs (31 atoms): 263 to 441 s each on 32 vCPUs (AMD EPYC, Intel Xeon).", "single points of a molecule in VASP, in rev-vdW-DF2, optB88-vdW, BEEF-vdW (31 atoms): 317 s on 32 vCPUs (AMD EPYC).", "single points of a molecule in VASP, in r²SCAN+rVV10 (31 atoms): 409 s on 32 vCPUs (AMD EPYC).", "rev-vdW-DF2 relaxation of a molecule in VASP, with the learned potential PET-MAD-S choosing the steps (10 atoms): 458 s on 8 vCPUs (AMD EPYC).", "single points of a molecule in VASP, in rev-vdW-DF2, optB88-vdW, BEEF-vdW (10 atoms): 708 s on 8 vCPUs (AMD EPYC).", "single points of a molecule in VASP, in r²SCAN+rVV10 (10 atoms): 599 s on 8 vCPUs (AMD EPYC).", "search over packings with the learned potential PET-MAD-S and D3 (98 atoms): 727 s on 32 vCPUs (AMD EPYC).", "rev-vdW-DF2 relaxation in VASP, with the learned potential PET-MAD-S choosing the steps, 6 runs (56 to 98 atoms): 610 to 1,484 s each on 32 vCPUs (AMD EPYC).", "single points in VASP, in rev-vdW-DF2, optB88-vdW, BEEF-vdW, 2 runs (56 to 98 atoms): 809 to 1,016 s each on 32 vCPUs (AMD EPYC).", "single points in VASP, in r²SCAN+rVV10, 2 runs (56 to 98 atoms): 792 to 892 s each on 32 vCPUs (AMD EPYC).", "single points in VASP, in rev-vdW-DF2, with spin (98 atoms): 599 s on 32 vCPUs (AMD EPYC)."]}